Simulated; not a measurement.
{"material": "R-3m Bi₂GeTe₄(0001) on Pnma SrV₂O₆(100)", "family": "junctions of semiconductors and insulators", "design": {"substrate": "SrV2O6", "film": "Bi2GeTe4", "fit": 1}, "method": "One abrupt interface between two stoichiometric slabs in vacuum, at 0 K, with the film strained to the substrate. Indices are on the axes of each space group's standard setting. Each crystal was relaxed beforehand in r²SCAN+rVV10 in VASP. The learned potential PET-MAD ranked its faces and endings, and with D3 chose the arrangement, and but for magnetic metals and some other magnets set the film's thinning and inner displacements and each slab's far face, which DFT holds as they are. r²SCAN+rVV10 in our DFT code (PAW, 480 eV, dipole correction) relaxed up to 6 Å on each side of the interface, and the same atoms of each slab alone, for up to three pairs of endings. The values are those of the pair with the highest work of separation less the cost of its two cuts, which is the potential's less what the bare slabs gain in DFT. Band edges are those of the unstrained bulk crystals in HSE06, plus any spin–orbit shift, lined up by the atoms' potentials in each slab's middle, and followed to the interface along any field there. The spin–orbit shifts of Bi₂GeTe₄ are HSE06's own, on that build. They're how far the whole zone's edges move, against the mean potential, when the coupling is turned on. The spin–orbit shifts of SrV₂O₆ are from r²SCAN in VASP.", "check_against_measurements": {"summary": "The valence offsets were compared with published measurements on 103 pairs, whatever face was measured, and the conduction offsets on 40, many of them derived from measured gaps. They were 0.91 and 0.93 eV off (root mean square). Half of the valence offsets were within 0.38 eV, but 19 missed by over 1 eV, and the worst by 3.9 eV. Sorted afterwards, those with a face that is said to be made neutral by a partly filled plane, or with a warning of a field, did no better than predicting no change, and those with a gap of over 6 eV were about 1.2 eV off. The work and the dipole are unchecked. About a fifth of the library was added after this comparison: most of its magnets, ordered alloys and semimetals, every crystal of over 24 atoms, and those with Pr, Nd or a noble gas.", "properties": {"valence offset": {"bar": "missed, with a mean error in a change of 0.92 eV, against a bar of 0.35 and 1.76 for predicting no change", "least_change_taken_as_resolved": "0.95 eV"}, "conduction offset": {"bar": "missed, with a mean error in a change of 0.70 eV, against a bar of 0.35 and 1.42 for predicting no change", "least_change_taken_as_resolved": "0.95 eV"}}}, "known_limit": "Our DFT code often warns that a k-mesh, which is shifted off Γ, lacks the crystal's symmetry. For 107 bulk crystals with that warning, the HSE06 gaps were within 0.1 eV of VASP's. Its effect on the slabs is untested.", "warnings": ["Only those faces of SrV₂O₆ that have small cells were tried, so it may have one of lower energy.", "Nothing tests how far the two crystals would react in time, or whether this interface could be grown. Other faces, endings or oxygen contents can give very different values."], "caution": "Some of these results are doubtful; see the notes after them.", "substrate": {"formula": "SrV2O6", "space_group": "Pnma", "lattice_lengths_A": [9.663, 3.646, 12.536], "face": "(100)", "cells_in_the_ending": 1, "outer_planes_before_relaxing": "O, VO at 1.8 Å, O at 2.0 Å, SrO at 2.8 Å (the cut goes through a plane of V₂O₃, and leaves it partly filled, with VO)", "on_the_relaxed_bare_face": "each element's outermost atom lies at a depth of 0.0 Å for O, 1.5 Å for V and 2.9 Å for Sr", "hse06_gap_eV": 4.19, "r2scan_rvv10_gap_without_spin_orbit_coupling_eV": 2.97, "spin_orbit_coupling_included": true, "bare_ionisation_energy_eV": 10.02, "bare_electron_affinity_eV": 5.83}, "film": {"formula": "Bi2GeTe4", "space_group": "R-3m", "lattice_lengths_A": [4.333, 4.333, 42.277], "face": "(0001)", "cells_in_the_ending": 1, "outer_planes_before_relaxing": "Te, Bi at 1.7 Å", "on_the_relaxed_bare_face": "each element's outermost atom lies at a depth of 0.0 Å for Te, 1.8 Å for Bi and 5.7 Å for Ge", "note": "The lattice lengths are the unstrained crystal's, and the bare levels the strained film's.", "hse06_gap_eV": 0.11, "r2scan_rvv10_gap_without_spin_orbit_coupling_eV": 0.88, "spin_orbit_coupling_included": true, "bare_ionisation_energy_eV": 4.99, "bare_electron_affinity_eV": 4.88}, "fit": "6 cells of Bi₂GeTe₄(0001) on 2 of SrV₂O₆(100), with [10-10] along [010], in 91.4 Å² and 228 atoms; the film is strained by −2.8% and −3.5% in the plane and +3.7% along its normal", "values": {"valence_offset_eV": 3.56, "conduction_offset_eV": -0.52, "work_of_separation_J_per_m2": 0.17, "shortest_distance_across_A": 2.89, "interface_dipole_eV": -1.47, "alignment": "straddling (type I), with the lower conduction edge in Bi₂GeTe₄ and the higher valence edge in Bi₂GeTe₄"}, "standard_errors": {"valence_offset_eV": 0.2, "conduction_offset_eV": 0.2, "interface_dipole_eV": 0.2}, "definitions": {"valence_offset_eV": "The film's valence edge less the substrate's.", "conduction_offset_eV": "The film's conduction edge less the substrate's.", "work_of_separation_J_per_m2": "The energy to part the interface into two relaxed slabs, with the film still strained.", "shortest_distance_across_A": "The shortest distance between an atom of the substrate and one of the film.", "interface_dipole_eV": "How far joining raises the film's levels against the substrate's, from where a common vacuum level puts them.", "standard_errors": "Rough allowances for tied endings, a field in a slab, charge in r²SCAN's bands or a semimetal's gap on the k-mesh. They aren't statistical, and leave out the method's own error."}, "search": ["the learned potential PET-MAD, with D3's dispersion, relaxed 32 placings, and has a work of separation of 0.28 J/m² for this one", "SrV₂O₆ ends, before relaxing and in one cell of its face, in O, VO at 1.8 Å, O at 2.0 Å, SrO at 2.8 Å (the cut goes through a plane of V₂O₃, and leaves it partly filled, with VO)", "Bi₂GeTe₄ ends, before relaxing and in one cell of its face, in Te, Bi at 1.7 Å"], "other_endings": [], "bonding": "shortest distance across 2.89 Å (Te–O, the film's atom first); contacts within 1.17 times their covalent radii and 0.7 Å of both atoms' shortest: none", "structure": {"cell_A": [[7.292, 0.0, 0.0], [0.0, 12.536, 0.0], [0.0, 0.0, 64.0]], "symbols": "O V O O O Sr O O V V O O O Sr O O O V V O O O Sr O O O V V O O O Sr O O O V V O O O Sr O O O V V O O O Sr O O O V V O O O Sr O O O V V O O Sr O O O V O O V O O O Sr O O V V O O O Sr O O O V V O O O Sr O O O V V O O O Sr O O O V V O O O Sr O O O V V O O O Sr O O O V V O O O Sr O O O V V O O Sr O O O V O Te Bi Te Ge Te Bi Te Te Bi Te Ge Te Bi Te Te Bi Te Ge Te Bi Te Te Bi Te Ge Te Bi Te Te Bi Te Ge Te Bi Te Te Bi Te Ge Te Bi Te Te Bi Te Ge Te Bi Te Te Bi Te Ge Te Bi Te Te Bi Te Ge Te Bi Te Te Bi Te Ge Te Bi Te Te Bi Te Ge Te Bi Te Te Bi Te Ge Te Bi Te", "substrate_atoms": 144, "positions_from_the_learned_potential_A": [[2.73, 7.79, 6.84], [2.73, 8.05, 8.39], [2.73, 9.72, 8.68], [0.91, 7.6, 8.81], [2.73, 0.28, 9.45], [0.91, 11.0, 9.78], [2.73, 7.03, 10.27], [2.74, 2.77, 10.47], [0.91, 7.4, 10.73], [2.73, 1.18, 10.84], [0.92, 8.89, 11.32], [0.91, 0.88, 11.37], [2.73, 11.16, 11.61], [2.73, 4.69, 12.09], [0.91, 6.29, 12.05], [2.73, 1.16, 12.92], [0.91, 3.21, 13.02], [2.73, 10.92, 13.24], [0.91, 1.59, 13.28], [2.74, 9.3, 13.57], [0.91, 11.39, 13.57], [2.73, 5.99, 14.24], [0.91, 7.79, 14.51], [0.91, 1.33, 14.93], [2.73, 11.71, 15.12], [2.73, 3.58, 15.34], [0.91, 11.42, 15.61], [2.73, 5.15, 15.71], [0.91, 9.85, 15.98], [0.91, 5.44, 16.2], [2.73, 7.6, 16.39], [2.73, 1.52, 16.81], [0.91, 12.26, 17.08], [2.73, 5.15, 17.76], [0.91, 3.06, 17.81], [2.73, 7.85, 18.05], [0.91, 4.69, 18.11], [2.73, 9.47, 18.34], [0.91, 7.38, 18.39], [2.73, 0.28, 19.07], [0.91, 11.02, 19.35], [0.91, 4.94, 19.76], [2.73, 7.09, 19.96], [2.73, 2.69, 20.17], [0.91, 7.38, 20.44], [2.73, 1.11, 20.55], [0.91, 8.96, 20.81], [0.91, 0.83, 21.03], [2.73, 11.21, 21.22], [2.73, 4.75, 21.64], [0.91, 6.55, 21.91], [2.73, 1.11, 22.59], [0.92, 3.22, 22.58], [2.73, 11.02, 22.87], [0.91, 1.61, 22.91], [2.72, 9.39, 23.16], [0.91, 11.45, 23.25], [2.74, 6.28, 24.19], [0.91, 7.92, 24.01], [0.93, 1.41, 24.56], [2.73, 11.7, 24.83], [2.73, 3.66, 24.83], [0.91, 11.38, 25.33], [2.74, 5.14, 25.45], [0.91, 9.79, 25.68], [0.91, 5.45, 25.95], [2.73, 1.49, 26.36], [0.9, 12.28, 26.73], [2.73, 4.87, 27.39], [0.91, 2.79, 27.57], [0.9, 4.46, 27.74], [0.81, 4.89, 29.28], [6.38, 7.79, 6.84], [6.38, 8.05, 8.39], [6.38, 9.72, 8.68], [4.55, 7.6, 8.81], [6.38, 0.28, 9.45], [4.56, 11.0, 9.78], [6.38, 7.03, 10.27], [6.38, 2.77, 10.47], [4.56, 7.4, 10.73], [6.38, 1.18, 10.84], [4.56, 8.89, 11.32], [4.56, 0.88, 11.37], [6.38, 11.16, 11.61], [6.38, 4.69, 12.09], [4.56, 6.29, 12.05], [6.38, 1.16, 12.92], [4.56, 3.21, 13.02], [6.38, 10.92, 13.24], [4.56, 1.59, 13.28], [6.38, 9.3, 13.57], [4.56, 11.39, 13.57], [6.38, 5.99, 14.24], [4.56, 7.79, 14.51], [4.56, 1.33, 14.93], [6.38, 11.71, 15.12], [6.38, 3.58, 15.34], [4.56, 11.42, 15.61], [6.38, 5.15, 15.71], [4.56, 9.85, 15.98], [4.56, 5.44, 16.2], [6.38, 7.6, 16.39], [6.38, 1.52, 16.81], [4.56, 12.26, 17.08], [6.38, 5.15, 17.76], [4.56, 3.06, 17.81], [6.38, 7.85, 18.05], [4.56, 4.69, 18.11], [6.38, 9.47, 18.34], [4.56, 7.38, 18.39], [6.38, 0.28, 19.07], [4.56, 11.02, 19.35], [4.56, 4.94, 19.76], [6.38, 7.09, 19.96], [6.38, 2.69, 20.17], [4.56, 7.38, 20.44], [6.38, 1.11, 20.55], [4.56, 8.96, 20.81], [4.56, 0.83, 21.03], [6.38, 11.21, 21.22], [6.38, 4.75, 21.64], [4.56, 6.55, 21.91], [6.38, 1.12, 22.6], [4.55, 3.22, 22.58], [6.39, 11.01, 22.87], [4.56, 1.61, 22.91], [6.4, 9.39, 23.16], [4.56, 11.43, 23.25], [6.37, 6.31, 24.19], [4.55, 7.96, 23.97], [4.54, 1.41, 24.56], [6.38, 11.71, 24.82], [6.38, 3.68, 24.75], [4.56, 11.38, 25.33], [6.38, 5.14, 25.42], [4.56, 9.79, 25.68], [4.55, 5.44, 25.97], [6.38, 1.52, 26.29], [4.57, 12.28, 26.73], [6.38, 4.83, 27.32], [4.56, 2.79, 27.59], [4.56, 4.46, 27.75], [4.66, 4.91, 29.3], [0.32, 1.0, 57.16], [2.75, 9.36, 55.35], [1.52, 11.45, 53.19], [0.3, 1.0, 51.5], [2.73, 9.36, 49.81], [1.51, 11.45, 47.65], [0.29, 1.0, 45.83], [2.74, 1.0, 42.56], [1.52, 11.45, 40.75], [0.3, 1.0, 38.59], [6.37, 11.45, 36.89], [1.52, 11.44, 35.23], [0.3, 1.01, 33.01], [6.36, 11.45, 31.22], [0.32, 5.18, 57.16], [2.75, 1.0, 55.35], [1.52, 3.09, 53.19], [0.3, 5.18, 51.5], [2.73, 1.0, 49.81], [1.51, 3.09, 47.65], [0.29, 5.18, 45.83], [2.74, 5.18, 42.56], [1.52, 3.09, 40.75], [0.3, 5.18, 38.59], [6.37, 3.09, 36.89], [1.5, 3.09, 35.24], [0.29, 5.17, 33.05], [6.36, 3.08, 31.25], [3.97, 3.09, 57.16], [6.39, 11.45, 55.35], [5.17, 1.0, 53.19], [3.94, 3.09, 51.5], [6.37, 11.45, 49.81], [5.16, 1.0, 47.65], [3.93, 3.09, 45.83], [6.39, 3.09, 42.56], [5.16, 1.0, 40.75], [3.95, 3.09, 38.59], [2.73, 1.0, 36.89], [5.17, 0.99, 35.23], [3.96, 3.09, 33.05], [2.72, 1.04, 31.18], [0.32, 9.36, 57.16], [2.75, 5.18, 55.35], [1.52, 7.27, 53.19], [0.3, 9.36, 51.5], [2.73, 5.18, 49.81], [1.51, 7.27, 47.65], [0.29, 9.36, 45.83], [2.74, 9.36, 42.56], [1.52, 7.27, 40.75], [0.3, 9.36, 38.59], [6.37, 7.27, 36.89], [1.51, 7.27, 35.23], [0.28, 9.34, 33.01], [6.36, 7.24, 31.22], [3.97, 7.27, 57.16], [6.39, 3.09, 55.35], [5.17, 5.18, 53.19], [3.94, 7.27, 51.5], [6.37, 3.09, 49.81], [5.16, 5.18, 47.65], [3.93, 7.27, 45.83], [6.39, 7.27, 42.56], [5.16, 5.18, 40.75], [3.95, 7.27, 38.59], [2.73, 5.18, 36.89], [5.12, 5.18, 35.26], [3.97, 7.27, 33.08], [2.71, 5.22, 31.36], [3.97, 11.45, 57.16], [6.39, 7.27, 55.35], [5.17, 9.36, 53.19], [3.94, 11.45, 51.5], [6.37, 7.27, 49.81], [5.16, 9.36, 47.65], [3.93, 11.45, 45.83], [6.39, 11.45, 42.56], [5.16, 9.36, 40.75], [3.95, 11.45, 38.59], [2.73, 9.36, 36.89], [5.17, 9.39, 35.23], [3.92, 11.47, 33.01], [2.72, 9.35, 31.23]], "relaxed_positions_A": [[2.73, 7.79, 6.84], [2.73, 8.05, 8.39], [2.73, 9.72, 8.68], [0.91, 7.6, 8.81], [2.73, 0.28, 9.45], [0.91, 11.0, 9.78], [2.73, 7.03, 10.27], [2.74, 2.77, 10.47], [0.91, 7.4, 10.73], [2.73, 1.18, 10.84], [0.92, 8.89, 11.32], [0.91, 0.88, 11.37], [2.73, 11.16, 11.61], [2.73, 4.69, 12.09], [0.91, 6.29, 12.05], [2.73, 1.16, 12.92], [0.91, 3.21, 13.02], [2.73, 10.92, 13.24], [0.91, 1.59, 13.28], [2.74, 9.3, 13.57], [0.91, 11.39, 13.57], [2.73, 5.99, 14.24], [0.91, 7.79, 14.51], [0.91, 1.33, 14.93], [2.73, 11.71, 15.12], [2.73, 3.58, 15.34], [0.91, 11.42, 15.61], [2.73, 5.15, 15.71], [0.91, 9.85, 15.98], [0.91, 5.44, 16.2], [2.73, 7.6, 16.39], [2.73, 1.52, 16.81], [0.91, 12.26, 17.08], [2.73, 5.15, 17.76], [0.91, 3.06, 17.81], [2.73, 7.85, 18.05], [0.91, 4.69, 18.11], [2.73, 9.47, 18.34], [0.91, 7.38, 18.39], [2.73, 0.28, 19.07], [0.91, 11.02, 19.35], [0.91, 4.94, 19.76], [2.73, 7.09, 19.96], [2.73, 2.69, 20.17], [0.91, 7.38, 20.44], [2.73, 1.11, 20.55], [0.91, 8.96, 20.81], [0.91, 0.83, 21.03], [2.73, 11.21, 21.22], [2.73, 4.75, 21.64], [0.91, 6.55, 21.91], [2.73, 1.11, 22.59], [0.92, 3.22, 22.58], [2.73, 11.0, 22.87], [0.91, 1.61, 22.92], [2.72, 9.37, 23.15], [0.91, 11.44, 23.24], [2.74, 6.28, 24.14], [0.91, 7.91, 24.01], [0.92, 1.39, 24.56], [2.73, 11.69, 24.83], [2.73, 3.66, 24.8], [0.91, 11.37, 25.33], [2.74, 5.15, 25.42], [0.91, 9.78, 25.68], [0.91, 5.49, 25.9], [2.74, 1.5, 26.37], [0.9, 12.26, 26.73], [2.73, 4.92, 27.35], [0.91, 2.81, 27.5], [0.91, 4.48, 27.71], [0.8, 4.85, 29.26], [6.38, 7.79, 6.84], [6.38, 8.05, 8.39], [6.38, 9.72, 8.68], [4.55, 7.6, 8.81], [6.38, 0.28, 9.45], [4.56, 11.0, 9.78], [6.38, 7.03, 10.27], [6.38, 2.77, 10.47], [4.56, 7.4, 10.73], [6.38, 1.18, 10.84], [4.56, 8.89, 11.32], [4.56, 0.88, 11.37], [6.38, 11.16, 11.61], [6.38, 4.69, 12.09], [4.56, 6.29, 12.05], [6.38, 1.16, 12.92], [4.56, 3.21, 13.02], [6.38, 10.92, 13.24], [4.56, 1.59, 13.28], [6.38, 9.3, 13.57], [4.56, 11.39, 13.57], [6.38, 5.99, 14.24], [4.56, 7.79, 14.51], [4.56, 1.33, 14.93], [6.38, 11.71, 15.12], [6.38, 3.58, 15.34], [4.56, 11.42, 15.61], [6.38, 5.15, 15.71], [4.56, 9.85, 15.98], [4.56, 5.44, 16.2], [6.38, 7.6, 16.39], [6.38, 1.52, 16.81], [4.56, 12.26, 17.08], [6.38, 5.15, 17.76], [4.56, 3.06, 17.81], [6.38, 7.85, 18.05], [4.56, 4.69, 18.11], [6.38, 9.47, 18.34], [4.56, 7.38, 18.39], [6.38, 0.28, 19.07], [4.56, 11.02, 19.35], [4.56, 4.94, 19.76], [6.38, 7.09, 19.96], [6.38, 2.69, 20.17], [4.56, 7.38, 20.44], [6.38, 1.11, 20.55], [4.56, 8.96, 20.81], [4.56, 0.83, 21.03], [6.38, 11.21, 21.22], [6.38, 4.75, 21.64], [4.56, 6.55, 21.91], [6.38, 1.12, 22.59], [4.55, 3.22, 22.58], [6.38, 11.0, 22.87], [4.56, 1.61, 22.92], [6.39, 9.37, 23.15], [4.56, 11.42, 23.24], [6.37, 6.3, 24.14], [4.55, 7.93, 23.99], [4.55, 1.39, 24.56], [6.38, 11.69, 24.82], [6.38, 3.67, 24.74], [4.56, 11.37, 25.33], [6.38, 5.14, 25.39], [4.56, 9.78, 25.68], [4.56, 5.48, 25.91], [6.38, 1.52, 26.35], [4.56, 12.26, 26.73], [6.38, 4.88, 27.28], [4.56, 2.82, 27.52], [4.56, 4.48, 27.72], [4.67, 4.86, 29.27], [0.31, 1.0, 57.21], [2.74, 9.36, 55.4], [1.51, 11.45, 53.23], [0.29, 1.0, 51.55], [2.72, 9.36, 49.85], [1.5, 11.45, 47.69], [0.28, 1.0, 45.88], [2.73, 1.0, 42.61], [1.51, 11.45, 40.79], [0.29, 1.0, 38.64], [6.37, 11.45, 36.94], [1.52, 11.44, 35.26], [0.28, 1.0, 33.06], [6.36, 11.45, 31.25], [0.31, 5.18, 57.21], [2.74, 1.0, 55.4], [1.51, 3.09, 53.23], [0.29, 5.18, 51.55], [2.72, 1.0, 49.85], [1.5, 3.09, 47.69], [0.28, 5.18, 45.88], [2.73, 5.18, 42.61], [1.51, 3.09, 40.79], [0.29, 5.18, 38.64], [6.37, 3.09, 36.94], [1.5, 3.08, 35.26], [0.29, 5.17, 33.08], [6.36, 3.07, 31.29], [3.96, 3.09, 57.21], [6.38, 11.45, 55.4], [5.16, 1.0, 53.23], [3.93, 3.09, 51.55], [6.36, 11.45, 49.85], [5.15, 1.0, 47.69], [3.93, 3.09, 45.88], [6.38, 3.09, 42.61], [5.16, 1.0, 40.79], [3.94, 3.09, 38.64], [2.72, 1.0, 36.94], [5.16, 0.99, 35.26], [3.95, 3.09, 33.09], [2.71, 1.03, 31.24], [0.31, 9.36, 57.21], [2.74, 5.18, 55.4], [1.51, 7.27, 53.23], [0.29, 9.36, 51.55], [2.72, 5.18, 49.85], [1.5, 7.27, 47.69], [0.28, 9.36, 45.88], [2.73, 9.36, 42.61], [1.51, 7.27, 40.79], [0.29, 9.36, 38.64], [6.37, 7.27, 36.94], [1.5, 7.27, 35.25], [0.28, 9.34, 33.04], [6.36, 7.25, 31.26], [3.96, 7.27, 57.21], [6.38, 3.09, 55.4], [5.16, 5.18, 53.23], [3.93, 7.27, 51.55], [6.36, 3.09, 49.85], [5.15, 5.18, 47.69], [3.93, 7.27, 45.88], [6.38, 7.27, 42.61], [5.16, 5.18, 40.79], [3.94, 7.27, 38.64], [2.72, 5.18, 36.94], [5.13, 5.18, 35.28], [3.96, 7.28, 33.12], [2.72, 5.21, 31.39], [3.96, 11.45, 57.21], [6.38, 7.27, 55.4], [5.16, 9.36, 53.23], [3.93, 11.45, 51.55], [6.36, 7.27, 49.85], [5.15, 9.36, 47.69], [3.93, 11.45, 45.88], [6.38, 11.45, 42.61], [5.16, 9.36, 40.79], [3.94, 11.45, 38.64], [2.72, 9.36, 36.94], [5.16, 9.39, 35.26], [3.92, 11.46, 33.04], [2.72, 9.34, 31.27]], "largest_force_eV_per_A": 0.029}, "notes_on_the_results": {"warnings": ["SrV₂O₆'s bare levels, and so the dipole, are those of its partly filled plane, and may be far from a real surface's. So may the line-up, where the crystals hardly bond.", "Spin–orbit coupling may close or invert Bi₂GeTe₄'s gap, so its edges may be out by a few tenths of an eV.", "In r²SCAN's narrower gaps the two crystals' bands overlap, so charge that passes between them may make the offsets too small.", "The comparison with measurements had no search of the whole zone, and took every spin–orbit shift from r²SCAN, so it doesn't test how the edges of Bi₂GeTe₄ are found here."]}, "run_times": ["structure search with the learned potential PET-MAD and D3 (228 atoms): 769 s on 16 vCPUs (AMD EPYC).", "r²SCAN+rVV10 potentials and edges of a bulk crystal in our DFT code, 2 runs (7 to 36 atoms): 7 to 26 s each on 16 vCPUs (AMD EPYC, Intel Xeon).", "HSE06 band edges of a bulk crystal in our DFT code (36 atoms): 17 s on 60 vCPUs (AMD EPYC).", "HSE06 band edges of a bulk crystal in our DFT code (7 atoms): 14 s on 16 vCPUs (AMD EPYC).", "r²SCAN+rVV10 relaxation of a slab in our DFT code, 3 runs (84 to 228 atoms): 124 to 1,185 s each on 16 vCPUs (AMD EPYC).", "r²SCAN+rVV10 single point of a slab in our DFT code (228 atoms): 650 s on 60 vCPUs (Intel Xeon).", "r²SCAN+rVV10 single point of a slab in our DFT code, 2 runs (84 to 144 atoms): 110 to 212 s each on 16 vCPUs (AMD EPYC, Intel Xeon).", "HSE06 band edges of SrV₂O₆, at listed points and over the zone, in our DFT code (36 atoms): 31 s on 16 vCPUs (AMD EPYC).", "HSE06 band edges of Bi₂GeTe₄, at listed points and over the zone, in our DFT code (7 atoms): 21 s on 16 vCPUs (Intel Xeon).", "HSE06 band edges of Bi₂GeTe₄ over the zone, without and with spin–orbit coupling, each started from r²SCAN, in our DFT code (7 atoms): 93 s on 16 vCPUs (Intel Xeon)."]}